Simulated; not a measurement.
{"formula": "Rb2HfAs2S6", "space_group": "P-3", "property": "Bader charges", "method": {"name": "r²SCAN+rVV10, with Bader's analysis of the density", "program": "our DFT code", "known_error": "In our tests on over 100 crystals, our DFT code's and VASP's mean charges of an element differed by 0.01 e in the median, and by about 0.3 e at most, in perchlorates, where our DFT code's match a calculation with all the electrons."}, "notes": ["A Bader charge is not an oxidation state: in a salt it's usually smaller, and in an alloy it also counts how the atoms share the space.", "Our own script averages the atoms' charges, and gives any maximum of the density on a bond between two like atoms of a non-metal or metalloid to those atoms.", "The values leave out spin–orbit coupling.", "The remaining notes are on the crystal's structure and ground state.", "The gap in r²SCAN+rVV10 is typically 20 to 30% too narrow, by our tests."], "structure": {"cell": {"a": 6.752, "c": 7.404}, "sites": [["Rb", "2d", "1/3", "2/3", 0.4094], ["Hf", "1a", 0, 0, 0], ["As", "2d", "1/3", "2/3", 0.9371], ["S", "6g", 0.1089, 0.3358, 0.7866]], "relaxed_in": "r²SCAN+rVV10", "starting_structure": "a guess, made by putting other elements into another crystal's structure, and relaxing or resizing it with learned potentials"}, "values": {"mean_charges_e": {"Rb": 0.83, "Hf": 2.27, "As": 0.84, "S": -0.94}, "mean_basin_volumes_Å3": {"Rb": 27.4, "Hf": 12.4, "As": 19.7, "S": 30.6}}, "ground_state": {"method": "r²SCAN+rVV10", "program": "our DFT code", "energy_above_hull_meV_per_atom": 0, "magnetic_order": "none"}, "run_times": {"this_property": ["Our DFT code, r²SCAN+rVV10 single point with Bader charges (11 atoms, 150 k-points): 31 s on 4 vCPUs (Intel Xeon)."]}}